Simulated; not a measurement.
{"series": "Local modes of N_O–v_O in α-Al₂O₃, by charge", "what_changes": "the charge", "about": "These values are gathered from the members' own records, and the series may have further members that aren't given here. A pair of members is compared in the methods that have both. The methods disagree on it if two put it in opposite orders, each by more than any stated margin, and it's otherwise too close to tell if one is within that margin. Signs are counted likewise. A percentage is null where the mean size is within the margin. Agreement between methods doesn't show that they're right.", "quantities": [{"quantity": "the harmonic wavenumber of the highest local vibrational mode of the defect's light atoms and their neighbours, in cm⁻¹", "methods_and_checks": ["Plane-wave PAW DFT in VASP, by finite displacements, in cells of 64 to 224 sites. Each method relaxes the defect itself, on one fixed lattice. A mode counts as local only outside the host's phonon bands, so a defect with none may still vibrate faster than one whose mode lies in a gap between them. Another method's value is for the mode that is highest in r²SCAN, though it may not be that method's own highest. It's r²SCAN's value times their ratio, which may be from a smaller cell or fewer k-points. A small v is a vacancy. For modes of heavier atoms, r²SCAN passed a check against 45 measured lines in semiconductors, with none in an oxide. It found no mode for one. Its harmonic values of the rest were 2.0% off on average and 9% at worst, and its changes between defects in one host were 8% off, with the right sign in 269 of the 270 that were over 3%. HSE06 was about 2% off, and PBEsol and RPBE 3 to 4% too low."], "members": [{"member": "-1", "note": "In r²SCAN it lies 6% above the host's phonon bands. The light atom with the largest share is N (74%), which is nearest to Al at 1.82 Å and Al at 1.84 Å.", "r²SCAN": 933.0, "HSE06": 929.0, "PBEsol": 915.0, "RPBE": 928.0}, {"member": "0", "note": "In r²SCAN it lies 6% above the host's phonon bands. The light atom with the largest share is N (73%), which is nearest to Al at 1.83 Å and Al at 1.87 Å.", "r²SCAN": 930.0, "HSE06": 929.0, "PBEsol": 912.0, "RPBE": 926.0}, {"member": "+1", "note": "In r²SCAN it lies 6% above the host's phonon bands. The light atom with the largest share is N (72%), which is nearest to Al at 1.84 Å and Al at 1.86 Å.", "r²SCAN": 934.0, "HSE06": 933.0, "PBEsol": 917.0, "RPBE": 930.0}, {"member": "+3", "note": "In r²SCAN it lies 19% above the host's phonon bands. The light atom with the largest share is N (80%), which is nearest to O at 1.56 Å and Al at 1.80 Å.", "r²SCAN": 1040.0, "HSE06": 1039.0, "PBEsol": 1004.0, "RPBE": 1015.0}], "agreement": {"margin": 10.0, "all methods": {"on_each_member's_sign": {"agree": 4, "disagree": 0}, "on_each_pair's_order": {"agree": 3, "disagree": 0, "too_close_to_tell": 3}}, "HSE06 against r²SCAN": {"on_each_member's_sign": {"agree": 4, "disagree": 0}, "on_each_pair's_order": {"agree": 3, "disagree": 0, "too_close_to_tell": 3}, "mean_difference": -1.75, "mean_absolute_difference_as_percent_of_the_mean_size": 0.2, "mean_absolute_difference_in_changes_between_members_as_percent_of_their_mean_size": 2.7}, "PBEsol against r²SCAN": {"on_each_member's_sign": {"agree": 4, "disagree": 0}, "on_each_pair's_order": {"agree": 3, "disagree": 0, "too_close_to_tell": 3}, "mean_difference": -22.2, "mean_absolute_difference_as_percent_of_the_mean_size": 2.3, "mean_absolute_difference_in_changes_between_members_as_percent_of_their_mean_size": 17.2}, "RPBE against r²SCAN": {"on_each_member's_sign": {"agree": 4, "disagree": 0}, "on_each_pair's_order": {"agree": 3, "disagree": 0, "too_close_to_tell": 3}, "mean_difference": -9.5, "mean_absolute_difference_as_percent_of_the_mean_size": 1.0, "mean_absolute_difference_in_changes_between_members_as_percent_of_their_mean_size": 19.3}}}]}